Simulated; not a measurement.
{"reaction": "PtF6 + CH3CH(CH3)OH → Pt(CH3CH(CH3)O)F5 + HF", "what": "Protolysis in the gas: the CH3CH(CH3)O of CH3CH(CH3)OH takes the place of F on Pt, and that leaves with its H.", "abbreviations": {"CH3CH(CH3)O": "isopropoxide"}, "about": "One reaction of two uncharged molecules in the gas. The first is a precursor for atomic layer or chemical vapour deposition, a fragment of one or the product of its earlier exchanges, and the other a co-reactant, etchant, by-product or radical that it may meet. Such reactions run where doses overlap, and are only analogues of those on a surface. The reaction was listed by rule, so the same pair may react faster in another way, and its molecules may never have been made. Each is taken as a monomer, though some, such as BH3 and many of Al's, dimerise. Formulas show which atoms are joined, and no multiple bonds.", "method": {"program": "PySCF 2.15.1, in Gaussian basis sets with density fitting. Elements beyond Kr have scalar-relativistic core potentials, and lighter ones no relativity.", "search": "The learned potential OrbMol-v2 searched each molecule's shapes, conformers and spins. It sought the path from random guesses with the bonds half made, and by drawing the free molecules together, and followed each saddle down on both sides. Isomers of one complex are taken to interconvert freely.", "structures": "The lowest few forms of each molecule and the lowest path's saddles were relaxed in ωB97X-D3(BJ), in def2-TZVP with def2-SVP on C and H. So were that path's intermediates, and the reactants' complex and the deepest one where the potential binds them by over 34 kJ/mol, in one whole spin. That functional also gave the harmonic vibrations (by finite differences), the dipoles, the Mayer bond orders and the Hirshfeld charges, whose free atoms are spherical, spin-restricted Hartree–Fock ones.", "energies": "Single points on those structures in def2-TZVPD, with no counterpoise correction. ωB97M-V is the main method, and each molecule has the spin that is lowest in it. Open shells are unrestricted, and so is a singlet saddle, pair's complex or molecule with a partly filled d shell, where ωB97X-D3(BJ) finds that lower. Those states were tested for stability only in that functional, from which the others start. The d⁰ molecules of Cr, Ru and Os were tested too, unless a doubt says otherwise, but are taken as open shells only where all four functionals prefer that by 8 kJ/mol or more, since exact exchange favours it. Other singlet molecules are restricted and untested. r²SCAN has no exact exchange, and usually puts barriers too low. Spin–orbit coupling is left out, but for the levels of free O, OH and halogen atoms, which are from separate first-order PBE0 runs in our DFT code.", "thermal_terms": "Ideal gases at 1 bar, of rigid rotors with unscaled harmonic vibrations, each in one conformer. The entropy of modes under about 100 cm⁻¹ is damped by Grimme's formula. All the methods share these terms."}, "known_errors": ["Against measurements on small molecules, ωB97M-V missed three of our five marks. Its reaction enthalpies are off by 7 kJ/mol on average (8%) in 27 cases with no transition metal, which passed, and by 20 (24%) in 14 with one, which missed. Its 16 rates of abstraction are off threefold on average, which passed. Its 12 other rates are off twentyfold, and their changes between like cases by 106%, which missed. The worst are its only two of transition metals: Ti(NMe2)4 with NH3 is ten million times too slow, for no known reason, and Fe(CO)4 with H2, which changes spin, 20,000 times too fast. Its 20 activation energies are off by 7 kJ/mol (42%), which missed. In that order CCSD(T), which lacks that Ti case, is off by 6%, 16%, elevenfold, eightfold and 21%. Four more cases have no calculated rate. Nearly all the rates are of silanes and germanes, and none is of Mo, W, Ru, Rh or Ir, nor of an exchange between centres, a silylation, an addition to an oxo or a transfer of O.", "In 47 random cases with a rate, most of them small, a separate search from other random starts gave one over ten times higher in 1 (2%), by 300,000 times, and over ten times lower in 2.", "DFT refines only the potential's lowest saddle for a stage, unless that fails. "], "molecules": {"PtF6": {"spin": "triplet", "other_spins_over_it_kJ_mol": {"singlet, as one determinant that mixes spins (⟨S²⟩ is 1.00 in ωB97M-V), so the pure spin's gap can be twice this": {"ωB97M-V": 18.5, "PW6B95-D3(BJ)": 15.6, "PBE0-D3(BJ)": 16.4, "r²SCAN-D4": 15.9}}, "reacting_bonds": ["Pt–F 1.82 Å, order 0.93"], "charges_e": ["Pt +1.05"], "dipole_D": 0.0, "symmetry_number": 24}, "CH3CH(CH3)OH": {"spin": "singlet", "reacting_bonds": ["H–O 0.96 Å, order 0.98"], "dipole_D": 1.7, "symmetry_number": 1}, "Pt(CH3CH(CH3)O)F5": {"spin": "triplet", "other_spins_over_it_kJ_mol": {"singlet, as one determinant that mixes spins (⟨S²⟩ is 1.01 in ωB97M-V), so the pure spin's gap can be twice this": {"ωB97M-V": 1.7, "PW6B95-D3(BJ)": 2.2, "PBE0-D3(BJ)": 2.9, "r²SCAN-D4": 5.5}}, "reacting_bonds": ["Pt–O 2.00 Å, order 0.60"], "charges_e": ["Pt +0.90"], "dipole_D": 8.44, "symmetry_number": 1}, "HF": {"spin": "singlet", "reacting_bonds": ["H–F 0.93 Å, order 0.97"], "dipole_D": 1.9, "symmetry_number": 1}}, "reaction_enthalpy_at_298_K_kJ_mol": {"ωB97M-V": -169.6, "PW6B95-D3(BJ)": -160.4, "PBE0-D3(BJ)": -150.1, "r²SCAN-D4": -125.7, "range": "43.9 kJ/mol, 29% of their mean size", "signs": "agree"}, "of_which_zero_point_kJ_mol": -11.2, "reaction_entropy_at_298_K_J_mol_K": -0.6, "ωB97M-V_reaction_free_energy_at_1_bar_kJ_mol": {"100 °C": -168.8, "200 °C": -168.2, "300 °C": -167.7, "400 °C": -167.3}, "paths": [{"whole_spin": "triplet", "tries": 240, "path": "The lowest found, which DFT didn't confirm whole, so it has no rate. A lower one may exist.", "stages": [{"no_saddle_in_DFT": "The potential has one between the reactants' complex and an intermediate that of the reacting bonds has only the old Pt–F and the new H–F. DFT converged one from it, but its descents didn't reach those minima.", "electronic_energy_of_the_potentials_saddle_over_the_free_reactants_kJ_mol": {"ωB97M-V": -54.5, "PW6B95-D3(BJ)": -50.7, "PBE0-D3(BJ)": -36.2, "r²SCAN-D4": -12.2, "range": "42.3 kJ/mol, 110% of their mean size", "signs": "agree"}}, {"saddle_between": "an intermediate that of the reacting bonds has only the old Pt–F and the new H–F and the products' complex, by descents in DFT", "imaginary_mode_cm-1": "114i", "enthalpy_over_the_free_reactants_at_298_K_kJ_mol": {"ωB97M-V": -61.6, "PW6B95-D3(BJ)": -49.7, "PBE0-D3(BJ)": -31.8, "r²SCAN-D4": -7.2, "range": "54.4 kJ/mol, 145% of their mean size", "signs": "agree"}, "of_which_zero_point_kJ_mol": -6.5, "entropy_at_298_K_J_mol_K": -138.1, "parting": ["Pt–F 2.35 Å, order 0.23", "H–O 3.36 Å, order 0.00"], "forming": ["Pt–O 2.77 Å, order 0.13", "H–F 0.95 Å, order 0.89"], "charge_on_the_first_reactants_atoms_e": -0.27, "spin_on_them": 0.98, "structure_Å": "Pt 0.00 0.00 0.00; F -1.05 1.53 0.13; F 0.98 -1.59 -0.09; F -1.58 -0.50 -1.66; F -1.46 -1.00 0.70; F 0.68 0.29 1.70; F 1.42 1.03 -0.63; C 1.60 -2.41 -3.22; H 1.02 -2.89 -2.42; H 1.03 -2.43 -4.16; H 2.55 -2.96 -3.35; C 1.95 -0.95 -2.84; H 2.50 -0.98 -1.87; C 2.77 -0.24 -3.91; H 2.24 -0.26 -4.88; H 2.95 0.80 -3.63; H 3.74 -0.74 -4.03; O 0.73 -0.34 -2.65; H -2.14 -0.86 -0.99"}], "lowest_complexes_found": [{"what": "the products' complex", "enthalpy_over_the_free_reactants_at_298_K_kJ_mol": {"ωB97M-V": -201.3, "PW6B95-D3(BJ)": -189.6, "PBE0-D3(BJ)": -179.2, "r²SCAN-D4": -153.8, "range": "47.5 kJ/mol, 26% of their mean size", "signs": "agree"}, "entropy_at_298_K_J_mol_K": -132.2, "parting": ["Pt–F 3.76 Å, order 0.03", "H–O 2.94 Å, order 0.00"], "forming": ["Pt–O 2.01 Å, order 0.58", "H–F 0.94 Å, order 0.91"], "charge_on_the_first_reactants_atoms_e": -0.44, "spin_on_them": 1.05}, {"what": "the reactants' complex", "enthalpy_over_the_free_reactants_at_298_K_kJ_mol": {"ωB97M-V": -174.6, "PW6B95-D3(BJ)": -155.2, "PBE0-D3(BJ)": -147.4, "r²SCAN-D4": -113.2, "range": "61.4 kJ/mol, 42% of their mean size", "signs": "agree"}, "entropy_at_298_K_J_mol_K": -138.3, "parting": ["Pt–F 2.02 Å, order 0.44", "H–O 1.17 Å, order 0.57"], "forming": ["Pt–O 3.67 Å, order 0.00", "H–F 1.19 Å, order 0.44"], "charge_on_the_first_reactants_atoms_e": -0.51, "spin_on_them": 1.0}]}], "doubts": ["An open 5d shell has strong spin–orbit coupling, which is left out, and can move these energies by tens of kJ/mol.", "Some of these results are doubtful; see the notes after them."], "notes_on_the_results": {"doubts": ["In ωB97X-D3(BJ) Pt(CH3CH(CH3)O)F5 has a singlet form at least 350 kJ/mol lower, in which one C–H bond has parted, so it may not last."]}, "run_times": ["search over shapes, conformers and spins, with the learned potential OrbMol-v2, 4 runs (2 to 17 atoms): 12 to 81 s each on 4 vCPUs (AMD EPYC, Intel Xeon).", "ωB97X-D3(BJ) relaxations and vibrations, and single points in four functionals, in PySCF, 2 runs (7 to 17 atoms): 4,288 to 5,408 s each on 16 vCPUs (AMD EPYC).", "ωB97X-D3(BJ) relaxations and vibrations, and single points in four functionals, in PySCF, 2 runs (2 to 12 atoms): 10 to 201 s each on 4 vCPUs (AMD EPYC).", "search for a reaction's path, with the learned potential OrbMol-v2, 2 runs (19 atoms): 1,066 to 1,330 s each on 16 vCPUs (AMD EPYC).", "ωB97X-D3(BJ) saddle search and vibrations, and single points in four functionals, in PySCF, 2 runs (19 atoms): 6,254 to 14,623 s each on 16 vCPUs (AMD EPYC).", "ωB97X-D3(BJ) relaxation of a complex, its vibrations, and single points in four functionals, in PySCF, 3 runs (19 atoms): 3,583 to 6,972 s each on 16 vCPUs (AMD EPYC)."]}